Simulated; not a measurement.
{"material": "Fm-3m Pt(100) on P-3m1 Nd₂O₂S(01-11)", "family": "metals on semiconductors and insulators", "design": {"substrate": "Nd2O2S", "film": "Pt", "fit": 1}, "method": "One abrupt interface between two stoichiometric slabs in vacuum, at 0 K, with the film strained to the substrate. Indices are on the axes of each space group's standard setting. Each crystal was relaxed beforehand in r²SCAN+rVV10 in VASP. The learned potential PET-MAD ranked its faces and endings, and with D3 chose the arrangement, and but for magnetic metals and some other magnets set the film's thinning and inner displacements and each slab's far face, which DFT holds as they are. r²SCAN+rVV10 in our DFT code (PAW, 480 eV, dipole correction) relaxed up to 6 Å on each side of the interface, and the same atoms of each slab alone, for up to three pairs of endings. The values are those of the pair with the highest work of separation less the cost of its two cuts, which is the potential's less what the bare slabs gain in DFT. Band edges are those of the unstrained bulk crystals in HSE06, plus any spin–orbit shift from r²SCAN in VASP, lined up by the atoms' potentials in each slab's middle, and followed to the interface along any field there.", "check_against_measurements": {"summary": "The barriers were compared with published measurements on 249 pairs, whatever face was measured and with a pair's two barriers related by its measured gap, and were 0.45 eV off for electrons and 0.53 for holes (root mean square), with the largest misses on wide gaps. Their differences between two substrates under one metal beat predicting none, though for electrons only narrowly without the gaps of over 5 eV, but those between two metals on one substrate didn't: they were 0.44 eV off against 0.38, though 70% of those measured at 0.2 eV or more had the right sign. The works were compared with those of 62 pairs, mostly from liquid drops on ceramics or glass and then raised by 28% (the median by which the solid metals' calculated surface energies exceed their liquids' measured surface tensions), and were 0.76 J/m² too high on average, most of all on nitrides, SiC and diamond, and their differences were worse than predicting none (1.04 against 0.54 J/m²). The dipole is unchecked. Where two metals' barriers were calculated to differ by 0.65 eV or more, the measured difference was typically a third of that, so a ranking of metals is the calculation's, and may not hold in real contacts. The 25 electron barriers that were calculated at 0.6 eV or less, with 1.5 eV or more for holes, were 0.5 eV too low on average. About a fifth of the library was added after this comparison: most of its magnets, ordered alloys and semimetals, every crystal of over 24 atoms, and those with Pr, Nd or a noble gas. Eleven electron barriers with those metals, seven of them Cr's, were then 0.77 eV off, or 0.43 without Cr on BN, which was 2.2 eV too low. Three more were stopped unfinished.", "properties": {"electron barrier": {"bar": "missed, with an error in a change of substrate of 0.63 eV, against a bar of 0.40 and 1.31 for predicting no change", "least_change_taken_as_resolved": "0.65 eV"}, "hole barrier": {"bar": "missed, with an error in a change of substrate of 0.80 eV, against a bar of 0.40 and 1.71 for predicting no change", "least_change_taken_as_resolved": "0.8 eV"}}, "failed": {"a barrier's change between two metals on one substrate": "an error of 0.44 eV, against a bar of 0.40 and 0.38 for predicting no change", "work of separation": "an error in a change of 1.04 J/m², against a bar of 0.45 and 0.54 for predicting no change"}}, "known_limit": "Against measurements of liquid metals on crystals with a gap, this method's works of separation did worse than predicting no change. They are those of ideal, clean faces, and can be many times the measured ones, above all on diamond, SiC and nitrides.", "warnings": ["The 4f electrons of Nd are held in the core, as for a trivalent atom, by pslibrary's PAW files with an added f projector that was set by agreement with VASP.", "In real Nd₂O₂S, 4f levels can lie inside this gap, which may then be narrower by half an eV or more, and neither code has them.", "Nothing tests how far the two crystals would react in time, or whether this interface could be grown. Other faces, endings or oxygen contents can give very different values."], "substrate": {"formula": "Nd2O2S", "space_group": "P-3m1", "lattice_lengths_A": [3.958, 3.958, 6.808], "face": "(01-11)", "cells_in_the_ending": 1, "outer_planes_before_relaxing": "O, NdS at 0.8 Å, Nd at 1.1 Å, O at 1.8 Å", "on_the_relaxed_bare_face": "each element's outermost atom lies at a depth of 0.0 Å for O, 0.6 Å for Nd and 0.6 Å for S", "hse06_gap_eV": 3.89, "r2scan_rvv10_gap_without_spin_orbit_coupling_eV": 3.18, "spin_orbit_coupling_included": true, "bare_ionisation_energy_eV": 5.87, "bare_electron_affinity_eV": 1.97}, "film": {"formula": "Pt", "space_group": "Fm-3m", "lattice_lengths_A": [3.935, 3.935, 3.935], "face": "(100)", "cells_in_the_ending": 1, "outer_planes_before_relaxing": "Pt, Pt at 2.0 Å", "note": "The lattice lengths are the unstrained crystal's, and the bare levels the strained film's.", "bare_work_function_eV": 5.82}, "fit": "8 cells of Pt(100) on 2 of Nd₂O₂S(01-11), with [001] along [2-1-10], in 60.3 Å² and 108 atoms; the film is strained by +0.6% and −3.2% in the plane and +2.2% along its normal", "values": {"electron_barrier_eV": 1.84, "hole_barrier_eV": 2.05, "work_of_separation_J_per_m2": 1.77, "shortest_distance_across_A": 2.1, "interface_dipole_eV": 2.0}, "standard_errors": {}, "definitions": {"electron_barrier_eV": "The substrate's conduction edge less the Fermi level.", "hole_barrier_eV": "The Fermi level less the substrate's valence edge.", "work_of_separation_J_per_m2": "The energy to part the interface into two relaxed slabs, with the film still strained.", "shortest_distance_across_A": "The shortest distance between an atom of the substrate and one of the film.", "interface_dipole_eV": "How far joining raises the film's levels against the substrate's, from where a common vacuum level puts them."}, "search": ["the learned potential PET-MAD, with D3's dispersion, relaxed 32 placings, and has a work of separation of 1.61 J/m² for this one", "Nd₂O₂S ends, before relaxing and in one cell of its face, in O, NdS at 0.8 Å, Nd at 1.1 Å, O at 1.8 Å", "the potential has no spin, and was given La in place of Nd"], "other_endings": [], "bonding": "shortest distance across 2.10 Å (Pt–O, the film's atom first); contacts within 1.17 times their covalent radii and 0.7 Å of both atoms' shortest: Pt–O 3.3 per nm² at 2.10–2.12 Å, Pt–S 3.3 per nm² at 2.36–2.41 Å, Pt–Nd 9.9 per nm² at 2.87–3.58 Å", "structure": {"cell_A": [[3.958, 0.0, 0.0], [0.0, 15.245, 0.0], [0.0, 0.0, 43.2]], "symbols": "O Nd S Nd O O Nd S Nd O O Nd S Nd O O Nd S Nd O O Nd S Nd O O Nd S Nd O O Nd S Nd O O Nd S Nd O O Nd S Nd O O Nd S Nd O O Nd S Nd O O Nd S Nd O Pt Pt Pt Pt Pt Pt Pt Pt Pt Pt Pt Pt Pt Pt Pt Pt Pt Pt Pt Pt Pt Pt Pt Pt Pt Pt Pt Pt Pt Pt Pt Pt Pt Pt Pt Pt Pt Pt Pt Pt Pt Pt Pt Pt Pt Pt Pt Pt", "substrate_atoms": 60, "positions_from_the_learned_potential_A": [[3.96, 3.44, 7.05], [1.98, 2.34, 7.63], [3.96, 0.05, 7.66], [3.96, 5.49, 8.06], [1.98, 4.45, 8.84], [1.98, 1.83, 9.99], [3.96, 0.74, 10.76], [3.96, 6.16, 10.96], [1.98, 3.95, 11.15], [0.0, 2.85, 11.88], [3.96, 0.28, 13.19], [0.0, 6.84, 13.94], [1.98, 4.62, 14.1], [3.96, 2.4, 14.26], [1.98, 1.34, 15.0], [3.96, 6.37, 16.26], [1.98, 5.3, 17.0], [0.0, 3.08, 17.16], [1.98, 0.86, 17.32], [1.98, 7.42, 18.07], [1.98, 4.86, 19.39], [0.0, 3.75, 20.21], [1.98, 1.55, 20.36], [1.98, 6.98, 20.44], [0.0, 5.95, 21.24], [0.0, 3.28, 22.52], [1.98, 2.24, 23.46], [0.0, 15.21, 23.65], [0.0, 5.49, 23.63], [1.98, 4.48, 24.21], [1.98, 11.06, 7.05], [3.95, 9.97, 7.63], [1.98, 7.67, 7.66], [1.98, 13.11, 8.06], [0.0, 12.07, 8.84], [0.0, 9.46, 9.99], [1.98, 8.37, 10.76], [1.98, 13.79, 10.96], [0.0, 11.57, 11.15], [1.98, 10.47, 11.88], [1.98, 7.91, 13.19], [1.98, 14.46, 13.94], [0.0, 12.25, 14.1], [1.98, 10.03, 14.26], [0.0, 8.96, 15.0], [1.98, 13.99, 16.26], [0.0, 12.92, 17.0], [1.98, 10.7, 17.16], [3.96, 8.49, 17.32], [0.0, 15.04, 18.07], [0.0, 12.5, 19.35], [1.98, 11.4, 20.1], [0.0, 9.16, 20.24], [0.0, 14.6, 20.48], [1.98, 13.54, 21.2], [1.98, 10.9, 22.35], [3.96, 9.8, 23.16], [1.98, 7.77, 23.69], [1.98, 12.97, 23.6], [0.0, 11.83, 24.2], [0.01, 5.15, 36.15], [1.99, 5.15, 34.2], [0.01, 5.15, 32.2], [1.98, 5.18, 30.21], [0.0, 5.17, 28.21], [1.98, 5.11, 26.19], [0.01, 8.97, 36.15], [1.99, 8.96, 34.2], [0.01, 8.96, 32.2], [1.98, 8.96, 30.16], [3.96, 9.01, 28.05], [1.98, 8.92, 25.8], [1.98, 7.06, 36.15], [0.01, 7.06, 34.2], [1.99, 7.06, 32.2], [0.0, 7.1, 30.15], [1.98, 7.08, 28.12], [3.96, 7.06, 26.23], [0.01, 12.78, 36.15], [1.99, 12.78, 34.2], [0.01, 12.78, 32.2], [1.98, 12.74, 30.19], [3.96, 12.81, 28.24], [1.98, 12.83, 26.43], [1.98, 10.87, 36.15], [0.01, 10.87, 34.2], [1.99, 10.87, 32.2], [0.01, 10.83, 30.16], [1.98, 10.78, 28.12], [3.96, 10.88, 26.09], [0.01, 1.34, 36.15], [1.99, 1.34, 34.2], [0.01, 1.34, 32.2], [1.98, 1.34, 30.23], [0.0, 1.29, 28.23], [1.98, 1.35, 26.27], [1.98, 14.68, 36.15], [0.01, 14.68, 34.2], [1.99, 14.68, 32.2], [0.01, 14.68, 30.24], [1.98, 14.71, 28.26], [3.95, 14.75, 25.97], [1.98, 3.25, 36.15], [0.01, 3.25, 34.2], [1.99, 3.25, 32.2], [0.01, 3.26, 30.22], [1.98, 3.24, 28.26], [3.96, 3.19, 26.3]], "relaxed_positions_A": [[3.96, 3.44, 7.05], [1.98, 2.34, 7.63], [3.96, 0.05, 7.66], [3.96, 5.49, 8.06], [1.98, 4.45, 8.84], [1.98, 1.83, 9.99], [3.96, 0.74, 10.76], [3.96, 6.16, 10.96], [1.98, 3.95, 11.15], [0.0, 2.85, 11.88], [3.96, 0.28, 13.19], [0.0, 6.84, 13.94], [1.98, 4.62, 14.1], [3.96, 2.4, 14.26], [1.98, 1.34, 15.0], [3.96, 6.37, 16.26], [1.98, 5.3, 17.0], [0.0, 3.08, 17.16], [1.98, 0.86, 17.32], [1.98, 7.42, 18.07], [1.98, 4.84, 19.33], [0.0, 3.76, 20.12], [1.98, 1.54, 20.29], [1.98, 6.96, 20.37], [0.0, 5.94, 21.14], [0.0, 3.28, 22.4], [1.98, 2.28, 23.29], [0.0, 15.2, 23.5], [0.0, 5.47, 23.45], [1.98, 4.5, 23.98], [1.98, 11.06, 7.05], [3.95, 9.97, 7.63], [1.98, 7.67, 7.66], [1.98, 13.11, 8.06], [0.0, 12.07, 8.84], [0.0, 9.46, 9.99], [1.98, 8.37, 10.76], [1.98, 13.79, 10.96], [0.0, 11.57, 11.15], [1.98, 10.47, 11.88], [1.98, 7.91, 13.19], [1.98, 14.46, 13.94], [0.0, 12.25, 14.1], [1.98, 10.03, 14.26], [0.0, 8.96, 15.0], [1.98, 13.99, 16.26], [0.0, 12.92, 17.0], [1.98, 10.7, 17.16], [3.96, 8.49, 17.32], [0.0, 15.04, 18.07], [0.0, 12.47, 19.3], [1.98, 11.41, 20.02], [0.0, 9.16, 20.18], [0.0, 14.58, 20.4], [1.98, 13.54, 21.1], [1.98, 10.88, 22.25], [3.96, 9.81, 23.02], [1.98, 7.76, 23.48], [1.98, 12.95, 23.43], [0.0, 11.86, 24.0], [-0.0, 5.14, 35.98], [1.98, 5.14, 34.03], [-0.0, 5.14, 32.02], [1.98, 5.19, 30.04], [0.0, 5.15, 28.06], [1.98, 5.11, 25.99], [-0.0, 8.96, 35.98], [1.98, 8.96, 34.03], [-0.0, 8.96, 32.02], [1.98, 8.95, 30.0], [3.96, 9.02, 27.88], [1.98, 8.89, 25.61], [1.97, 7.05, 35.98], [-0.0, 7.05, 34.03], [1.98, 7.05, 32.02], [0.0, 7.09, 29.96], [1.98, 7.08, 27.96], [3.96, 7.03, 26.1], [-0.0, 12.77, 35.98], [1.98, 12.77, 34.03], [-0.0, 12.77, 32.02], [1.98, 12.73, 30.01], [3.96, 12.78, 28.07], [1.98, 12.81, 26.29], [1.97, 10.86, 35.98], [-0.0, 10.86, 34.03], [1.98, 10.86, 32.02], [0.0, 10.82, 30.01], [1.98, 10.76, 27.96], [3.96, 10.89, 25.88], [-0.0, 1.33, 35.98], [1.98, 1.33, 34.03], [-0.0, 1.33, 32.02], [1.98, 1.33, 30.05], [0.0, 1.29, 28.08], [1.98, 1.36, 26.12], [1.97, 14.67, 35.98], [-0.0, 14.67, 34.03], [1.98, 14.67, 32.02], [0.0, 14.66, 30.07], [1.98, 14.71, 28.08], [3.96, 14.73, 25.82], [1.97, 3.24, 35.98], [-0.0, 3.24, 34.03], [1.98, 3.24, 32.02], [0.0, 3.26, 30.05], [1.98, 3.25, 28.1], [3.96, 3.18, 26.13]], "largest_force_eV_per_A": 0.076}, "run_times": ["structure search with the learned potential PET-MAD and D3 (108 atoms): 136 s on 16 vCPUs (Intel Xeon).", "r²SCAN+rVV10 potentials and edges of a bulk crystal in our DFT code (5 atoms): 6 s on 16 vCPUs (AMD EPYC).", "HSE06 band edges of a bulk crystal in our DFT code (5 atoms): 36 s on 16 vCPUs (AMD EPYC).", "r²SCAN+rVV10 relaxation of a slab in our DFT code, 3 runs (48 to 108 atoms): 55 to 534 s each on 16 vCPUs (AMD EPYC).", "r²SCAN+rVV10 single point of a slab in our DFT code, 3 runs (48 to 108 atoms): 45 to 272 s each on 16 vCPUs (AMD EPYC, Intel Xeon)."]}